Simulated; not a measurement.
{"series": "Adsorption of the hydrides of Si, P, S and Cl on β-Si₃N₄(0001) with 6.0 Cl and 6.0 NH per nm², beyond DFT", "what_changes": "the element", "about": "These values are gathered from the members' own records, and the series may have further members that aren't given here. A pair of members is compared in the methods that have both. The methods disagree on it if two put it in opposite orders, each by more than any stated margin, and it's otherwise too close to tell if one is within that margin. Signs are counted likewise. A percentage is null where the mean size is within the margin. Agreement between methods doesn't show that they're right.", "quantities": [{"quantity": "adsorption energy, in eV", "methods_and_checks": ["Plane-wave PAW DFT, with one adsorbate in a periodic slab's cell. A learned potential proposed the poses, r²SCAN+rVV10 relaxed the best, and the other functionals took its lowest structure, which they relaxed again on metals and left as it was elsewhere, so another form may be lower in them. Each value is for the lowest structure found in which the adsorbate stays whole, counted from the clean slab and the free adsorbate, and is negative for binding. A member that reacted in every start, or in effect in its lowest structure, is missing. Reactions weren't searched for and no barrier was calculated, so a member with no remark on a lower product may be only metastable too. Members can also differ in their cell, as each one's coverage shows, and unlike surfaces in their slab's thickness and in how fully they're ended. The methods beyond DFT are single points on r²SCAN+rVV10's structures. The RPA takes the whole slab and PBEsol's orbitals, and rSE adds renormalised single excitations. A CCSD(T)-corrected value is RPA+rSE's on the slab, or failing that r²SCAN+rVV10's, plus CCSD(T)'s difference from it on a capped cluster."], "members": [{"member": "SiH4", "note": "0.7 per nm²; no bond to the surface; in r²SCAN+rVV10 its class is unchecked against measurements; in CCSD(T) its class is unchecked against measurements", "CCSD(T)-corrected": -0.15, "RPA+rSE": -0.14, "RPA": -0.11, "r²SCAN+rVV10": -0.14, "rev-vdW-DF2": -0.14, "RPBE-D3": -0.16, "HSE06-D3": -0.2, "ωB97M-V": -0.17}, {"member": "H2S", "note": "0.7 per nm²; no bond to the surface; in r²SCAN+rVV10 its class is unchecked against measurements; in CCSD(T) its class is unchecked against measurements", "CCSD(T)-corrected": -0.16, "RPA+rSE": -0.15, "RPA": -0.12, "r²SCAN+rVV10": -0.16, "rev-vdW-DF2": -0.15, "RPBE-D3": -0.17, "HSE06-D3": -0.2, "ωB97M-V": -0.17}, {"member": "HCl", "note": "0.7 per nm²; hydrogen-bonded; in r²SCAN+rVV10 its class is unchecked against measurements; in CCSD(T) its class is unchecked against measurements", "CCSD(T)-corrected": -0.15, "RPA+rSE": -0.15, "RPA": -0.11, "r²SCAN+rVV10": -0.16, "rev-vdW-DF2": -0.15, "RPBE-D3": -0.17, "HSE06-D3": -0.18, "ωB97M-V": -0.16}], "agreement": {"margin": 0.05, "all methods": {"on_each_member's_sign": {"agree": 3, "disagree": 0}, "on_each_pair's_order": {"agree": 0, "disagree": 0, "too_close_to_tell": 3}}, "RPA+rSE against CCSD(T)-corrected": {"on_each_member's_sign": {"agree": 3, "disagree": 0}, "on_each_pair's_order": {"agree": 0, "disagree": 0, "too_close_to_tell": 3}, "mean_difference": 0.00667, "mean_absolute_difference_as_percent_of_the_mean_size": 4.3, "mean_absolute_difference_in_changes_between_members_as_percent_of_their_mean_size": null}, "RPA against CCSD(T)-corrected": {"on_each_member's_sign": {"agree": 3, "disagree": 0}, "on_each_pair's_order": {"agree": 0, "disagree": 0, "too_close_to_tell": 3}, "mean_difference": 0.04, "mean_absolute_difference_as_percent_of_the_mean_size": 26.1, "mean_absolute_difference_in_changes_between_members_as_percent_of_their_mean_size": null}, "r²SCAN+rVV10 against CCSD(T)-corrected": {"on_each_member's_sign": {"agree": 3, "disagree": 0}, "on_each_pair's_order": {"agree": 0, "disagree": 0, "too_close_to_tell": 3}, "mean_difference": 0.0, "mean_absolute_difference_as_percent_of_the_mean_size": 4.3, "mean_absolute_difference_in_changes_between_members_as_percent_of_their_mean_size": null}, "rev-vdW-DF2 against CCSD(T)-corrected": {"on_each_member's_sign": {"agree": 3, "disagree": 0}, "on_each_pair's_order": {"agree": 0, "disagree": 0, "too_close_to_tell": 3}, "mean_difference": 0.00667, "mean_absolute_difference_as_percent_of_the_mean_size": 4.3, "mean_absolute_difference_in_changes_between_members_as_percent_of_their_mean_size": null}, "RPBE-D3 against CCSD(T)-corrected": {"on_each_member's_sign": {"agree": 3, "disagree": 0}, "on_each_pair's_order": {"agree": 0, "disagree": 0, "too_close_to_tell": 3}, "mean_difference": -0.0133, "mean_absolute_difference_as_percent_of_the_mean_size": 8.7, "mean_absolute_difference_in_changes_between_members_as_percent_of_their_mean_size": null}, "HSE06-D3 against CCSD(T)-corrected": {"on_each_member's_sign": {"agree": 3, "disagree": 0}, "on_each_pair's_order": {"agree": 0, "disagree": 0, "too_close_to_tell": 3}, "mean_difference": -0.04, "mean_absolute_difference_as_percent_of_the_mean_size": 26.1, "mean_absolute_difference_in_changes_between_members_as_percent_of_their_mean_size": null}, "ωB97M-V against CCSD(T)-corrected": {"on_each_member's_sign": {"agree": 3, "disagree": 0}, "on_each_pair's_order": {"agree": 0, "disagree": 0, "too_close_to_tell": 3}, "mean_difference": -0.0133, "mean_absolute_difference_as_percent_of_the_mean_size": 8.7, "mean_absolute_difference_in_changes_between_members_as_percent_of_their_mean_size": null}}}]}